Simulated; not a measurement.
{"property": "nucleation of a metal on a surface: a small cluster, flat against heaped", "metal": "Au", "atoms": 4, "substrate": "TiN(111), with a full layer of F in the places of the next N", "series": ["Au clusters on TiN(111), with a full layer of F in the places of the next N, by the number of atoms", "Clusters of 4 atoms on TiN(111), with a full layer of F in the places of the next N, by the metal", "Clusters of 4 Au atoms, by the substrate"], "slab": "The slab was cut from the bulk crystal, with 7 atomic layers, of which 4 are Ti. The lowest 3 are held at the bulk's places. A held layer of O covers its back. Its cell has 108 atoms. The full, ordered layer is an idealised ending.", "method": "Plane-wave PAW DFT, with a dipole correction, a 3×3 k-mesh and 0.15 eV of Gaussian smearing, from which the energies are extrapolated to none. r²SCAN+rVV10 (cutoff 570 eV) chose the structures. RPBE (510 eV) and PBEsol (510 eV) relaxed those again wherever they give a value, with no wider search. All are on r²SCAN+rVV10's lattice. In the DFT code each final energy had a search for lower electronic states with collinear spins, which doesn't try every magnetic order. There is no spin–orbit, zero-point or thermal term, and no vibrations were calculated. The free atom is in each method's lowest state, which needn't be the real atom's.", "search": "The learned potentials PET-MAD-S v1.6.0 and PET-OMat-S v1.0.0 (with D3) and a third one relaxed 486 random, grown and altered starts, and any that split or came within 4.3 Å of its periodic image was dropped. r²SCAN+rVV10 at 450 eV on a 2×2 k-mesh shifted off Γ began to relax 17 of their low structures, and went on with 9, of which 5 had the full settings. A potential also chose some of the relaxations' steps, but every structure here ends on DFT's own forces (at most 0.06 eV/Å, or 0.08 in the other relaxed methods).", "definitions": "A cluster is heaped if an atom sits on top of others, or stands over 1.2 Å above one and clearly further from the slab, so an upright one counts. Any other is called flat, and can be tilted, puckered or even three-dimensional. Either may be a saddle. One under which a bond of the slab has parted counts apart, as reacted. Reactions, alloying and defects weren't searched for. But for their difference, the energies are of the lower of flat and heaped, and a positive binding is a gain.", "known_errors": "This method missed our own marks against measurements. In r²SCAN+rVV10, dimers' binding on metals had a median error of 47% (0.09 eV; always guessing the measured median gives 34%), too strong in 6 of 14, with the right sign in 10 of 11 changes over 0.1 eV. Lone atoms' binding, nearly all on metals, had a median error of 26% (0.53 eV; always guessing the measured median gives 15%), too strong in 21 of 26, with the right sign in 48 of 62 changes over 0.1 eV. Whether the flat cluster of six is the lower gave the observed wetting in 50 of 59 pairs, and wrongly said 'wets' in 9 and 'does not wet' in 0, while guessing that metals alone are wetted gets 50. No nitride, silica or passivated face was among these. A search of twice the effort from another seed, on 25 random pairs of this sort, ended over 0.1 eV lower for 8 of 129 structures and as much higher for 1 (by at most 1.2 eV, or 11% of that one's binding against free atoms). It found 6 forms that the first hadn't, and missed 3. With a denser mesh (and a metal one layer thicker) or a wider sheet, the binding per atom of 12 clusters of four against free atoms moved by at most 0.09 eV (2%). Heaped less flat moved by at most 0.11 eV (10% of its mean size), but for one case whose new search missed the lowest heap, by 2.0 eV.", "doubts": ["Some of these results are doubtful; see the notes after them."], "energies_eV": {"heaped less flat, for the whole cluster (positive if flat is lower)": {"r²SCAN+rVV10": -0.04, "RPBE": -0.09, "PBEsol": -0.08}, "binding per atom, against lone adatoms": {"r²SCAN+rVV10": 1.38, "RPBE": 1.29, "PBEsol": 1.5}, "binding of the last atom, against a lone adatom": {"r²SCAN+rVV10": 2.16, "RPBE": 1.99, "PBEsol": 2.39}, "energy per atom over the bulk metal": {"r²SCAN+rVV10": 1.92, "RPBE": 1.1, "PBEsol": 1.9}, "binding per atom, against free atoms": {"r²SCAN+rVV10": 1.9, "RPBE": 1.35, "PBEsol": 1.83}, "binding against two clusters, of 2 and 2 atoms": {"r²SCAN+rVV10": 1.63, "RPBE": 1.18, "PBEsol": 1.63}}, "agreement_on_the_sign": {"heaped less flat, for the whole cluster (positive if flat is lower)": "too close to tell, as a value is within 0.05 eV of zero", "binding per atom, against lone adatoms": "all 3 methods agree"}, "reacted_over_the_lowest_intact_in_r²SCAN+rVV10_eV": -0.19, "structures_in_r²SCAN+rVV10": {"surface_cell_ang": [[10.35, 0.0], [-5.17, 8.96]], "flat": {"shape": "planar", "raised_atoms": 0, "distances_between_neighbours_ang": [2.61, 2.65, 2.65, 2.65, 2.65], "each_atom's_nearest_in_the_slab_ang": ["F 3.15, F 3.21", "F 3.18, F 3.29", "F 3.20", "F 3.21"], "heights_over_the_clean_slab's_highest_atom_but_H_ang": [2.78, 2.84, 2.8, 2.83], "largest_move_of_a_slab_atom_but_H_ang": 0.07, "bader_charge_e": 0.0, "atoms'_Hirshfeld_moments_muB": [0.0, 0.0, 0.0, 0.0], "moment_of_the_cell_muB": 0.0, "work_function_eV": 4.78, "binding_within_the_cluster_lifted_off_and_frozen_eV": 6.81, "binding_of_that_frozen_cluster_to_the_slab_eV": 0.74, "distance_to_its_periodic_image_ang": 5.7, "atoms_from_its_middle_ang": ["Au -0.01 1.30 -0.03", "Au 0.01 -1.30 0.03", "Au 2.30 0.02 -0.01", "Au -2.30 -0.02 0.01"], "nearest_slab_atoms_ang": ["F 0.21 -0.03 -2.88", "F 2.81 1.47 -2.81", "F -2.38 1.50 -2.81", "F 0.19 2.97 -2.77", "F -2.38 -1.55 -2.81", "F 2.80 -1.52 -2.81", "F 0.19 -3.01 -2.78"]}, "heaped": {"shape": "planar", "raised_atoms": 1, "distances_between_neighbours_ang": [2.5, 2.53, 2.64, 2.67], "each_atom's_nearest_in_the_slab_ang": ["F 2.35", "F 4.81", "F 3.43", "F 3.01, F 3.24"], "heights_over_the_clean_slab's_highest_atom_but_H_ang": [2.23, 4.6, 3.25, 2.67], "largest_move_of_a_slab_atom_but_H_ang": 0.07, "bader_charge_e": 0.02, "atoms'_Hirshfeld_moments_muB": [0.0, 0.0, 0.0, 0.0], "moment_of_the_cell_muB": 0.0, "work_function_eV": 4.6, "binding_within_the_cluster_lifted_off_and_frozen_eV": 6.72, "binding_of_that_frozen_cluster_to_the_slab_eV": 0.87, "distance_to_its_periodic_image_ang": 6.4, "atoms_from_its_middle_ang": ["Au -0.41 1.86 -0.96", "Au 0.45 1.67 1.41", "Au 0.06 -0.56 0.06", "Au -0.11 -2.98 -0.52"], "nearest_slab_atoms_ang": ["F -1.03 2.21 -3.19", "F -1.04 -3.82 -3.25", "F 1.57 0.71 -3.16", "F 1.60 -2.30 -3.19"]}, "reacted": {"shape": "planar", "distances_between_neighbours_ang": [2.57, 2.58, 2.69, 2.74, 2.75], "each_atom's_nearest_in_the_slab_ang": ["F 4.44", "F 2.81", "F 2.53, Ti 2.54, Ti 2.83, F 2.90", "F 2.94, F 3.22"], "heights_over_the_clean_slab's_highest_atom_but_H_ang": [3.75, 2.59, 1.07, 2.57], "slab_bonds_parted": {"F–Ti": 2}, "largest_move_of_a_slab_atom_but_H_ang": 1.82, "bader_charge_e": -0.68, "atoms'_Hirshfeld_moments_muB": [0.0, 0.0, 0.0, 0.0], "moment_of_the_cell_muB": 0.0, "work_function_eV": 5.35, "distance_to_its_periodic_image_ang": 6.3, "atoms_from_its_middle_ang": ["Au -0.12 -0.02 1.26", "Au 0.40 -2.25 0.09", "Au 0.09 0.01 -1.43", "Au -0.37 2.26 0.08"], "nearest_slab_atoms_ang": ["F 2.42 0.28 -2.37", "Ti -1.07 0.01 -3.69", "F 0.65 -3.06 -2.59", "Ti 1.49 -1.29 -3.52", "F -2.10 -1.55 -2.53", "F -2.10 1.59 -2.56", "F 0.65 3.12 -2.55", "Ti 1.40 1.44 -3.64"]}}, "lone_adatom": {"binding_against_the_free_atom_eV": {"r²SCAN+rVV10": 0.52, "RPBE": 0.06, "PBEsol": 0.33}, "in_r²SCAN+rVV10": {"each_atom's_nearest_in_the_slab_ang": ["Ti 2.65, F 2.74, F 2.74, F 2.74"], "heights_over_the_clean_slab's_highest_atom_but_H_ang": [1.76], "largest_move_of_a_slab_atom_but_H_ang": 0.36, "bader_charge_e": -0.42, "atoms'_Hirshfeld_moments_muB": [0.0], "moment_of_the_cell_muB": 0.5, "work_function_eV": 5.12}}, "free_atom's_unpaired_electrons": {"r²SCAN+rVV10": 1.0, "RPBE": 1.0, "PBEsol": 1.0}, "bulk_metal_cohesive_energy_eV": {"r²SCAN+rVV10": 3.82, "RPBE": 2.46, "PBEsol": 3.73}, "clean_slab_in_r²SCAN+rVV10": {"work_function_eV": 4.28}, "other_runs": "Those of the lone adatom, the clean slab and the other references are in this pair's record of two atoms, and each smaller cluster's in its own.", "notes_on_the_results": {"doubts": ["The lone adatom is only metastable. A separate search found one that stretches or opens a bond of the surface, and is more strongly bound by 0.71 eV in r²SCAN+rVV10 (58% of its binding).", "With 4 Au a learned potential gave a lower structure that came too near its periodic image, such as an endless chain, so a larger cell may hold a lower and longer shape.", "With 3 and 4 Au a reacted structure lies lower in r²SCAN+rVV10, so the intact ones that the energies use are only metastable."]}, "run_times": ["relaxations with a learned potential, and not DFT, 5 runs (112 atoms): 2 to 20 s each on one shared H100.", "search for a cluster's structures on the learned potential PET-MAD-S v1.6.0 (112 atoms): 604 s on 8 vCPUs (AMD EPYC).", "search for a cluster's structures on the learned potential PET-OMat-S v1.0.0 (112 atoms): 536 s on 8 vCPUs (Intel Xeon).", "r²SCAN+rVV10 points of a first look at a cluster, in the DFT code, 8 runs (112 atoms): 101 to 222 s each on 8 vCPUs (AMD EPYC, AMD EPYC 9755, Intel Xeon).", "r²SCAN+rVV10 points of a first look at a cluster (first steps chosen on PET-MAD-S v1.6.0, corrected to them), in the DFT code, 5 runs (112 atoms): 155 to 209 s each on 8 vCPUs (AMD EPYC 9755, Intel Xeon).", "r²SCAN+rVV10 points of a first look at a cluster (first steps chosen on PET-OMat-S v1.0.0, corrected to them), in the DFT code, 4 runs (112 atoms): 117 to 317 s each on 8 vCPUs (AMD EPYC, AMD EPYC 9755, Intel Xeon).", "r²SCAN+rVV10 points that relax a cluster (first steps chosen on PET-MAD-S v1.6.0, corrected to them), in the DFT code, 2 runs (112 atoms): 133 to 226 s each on 8 vCPUs (Intel Xeon).", "r²SCAN+rVV10 points that relax a cluster, with the search for lower states, in the DFT code, 3 runs (112 atoms): 503 to 770 s each on 32 vCPUs (AMD EPYC).", "r²SCAN+rVV10 points that relax a cluster, with the search for lower states (first steps chosen on PET-MAD-S v1.6.0, corrected to them), in the DFT code, 2 runs (112 atoms): 819 to 1,898 s each on 32 vCPUs (Intel Xeon).", "RPBE points that relax a cluster, with the search for lower states, in the DFT code, 2 runs (112 atoms): 327 to 338 s each on 32 vCPUs (AMD EPYC).", "PBEsol points that relax a cluster, with the search for lower states, in the DFT code, 2 runs (112 atoms): 261 to 315 s each on 32 vCPUs (AMD EPYC, Intel Xeon).", "r²SCAN+rVV10 single points of a cluster lifted off its slab, with the search for lower states, in the DFT code, 2 runs (4 atoms): 64 to 183 s each on 8 vCPUs (AMD EPYC, Intel Xeon)."]}